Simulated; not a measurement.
{"formula": "Sr2As6O11", "space_group": "P1", "property": "band gap", "method": {"name": "HSE06, without phonons or spin–orbit coupling, but for the values that name the coupling", "program": "dft"}, "notes": ["HSE06's band edges were sought on its k-mesh, at points where the ground state's bands lie at or near their edges, and where its own levels pointed to a narrower gap. So a place that symmetry doesn't fix is usually taken from those bands, and is only rough.", "Coordinates of k are in the reciprocal axes of the conventional cell."], "values": {"band_gap_eV": 4.26, "gap_type": "indirect", "valence_top_at": "zone-boundary point k = (0.5, 0, 0)", "conduction_bottom_at": "Γ", "least_direct_gap_eV": 4.53, "least_direct_gap_at": "near k = (0.22, 0.03, −0.12)", "band_gap_with_spin_orbit_eV": 4.26}, "structure": {"cell": {"a": 5.206, "b": 6.895, "c": 8.998, "alpha": 70.06, "beta": 84.93, "gamma": 82.23}, "sites": [["Sr", "1a", 0, 0, 0], ["Sr", "1a", 0.4536, 0.6241, 0.8458], ["As", "1a", 0.0386, 0.9151, 0.5452], ["As", "1a", 0.4752, 0.7053, 0.3458], ["As", "1a", 0.4963, 0.1886, 0.2569], ["As", "1a", 0.5069, 0.1588, 0.7162], ["As", "1a", 0.9704, 0.4447, 0.1708], ["As", "1a", 0.979, 0.4305, 0.6253], ["O", "1a", 0.0127, 0.6357, 0.9973], ["O", "1a", 0.1131, 0.9737, 0.7042], ["O", "1a", 0.2036, 0.7481, 0.2474], ["O", "1a", 0.2275, 0.2472, 0.1308], ["O", "1a", 0.233, 0.3357, 0.7656], ["O", "1a", 0.3563, 0.773, 0.5235], ["O", "1a", 0.5166, 0.9645, 0.893], ["O", "1a", 0.6258, 0.9482, 0.2361], ["O", "1a", 0.7089, 0.3353, 0.1018], ["O", "1a", 0.7331, 0.3168, 0.7689], ["O", "1a", 0.8899, 0.6741, 0.6577]], "relaxed_in": "r²SCAN", "starting_structure": "a guess, made by putting other elements into another crystal's structure, and relaxing or resizing it with learned potentials"}, "ground_state": {"method": "r²SCAN", "program": "dft", "energy_above_hull_meV_per_atom": 5, "band_gap_eV": 3.47, "magnetic_order": "none"}, "notes_on_the_results": {"notes": ["Spin–orbit coupling doesn't change the gap in r²SCAN on this structure, and so is taken not to change HSE06's."], "on_the_method": {"known_error": "In our tests on crystals other than halides to which it gave 4 to 6 eV, HSE06 missed 14 measured band gaps by 0.4 eV on average, nearly always too narrow, and 28 edges of absorption by as much, either way."}}, "run_times": {"this_property": ["HSE06 single point with band energies (19 atoms, 18 k-points, bands at 7 k-points): 50 s on 16 vCPUs (AMD EPYC).", "r²SCAN+SOC single point with band energies (19 atoms, 36 k-points, with a search for the band edges over many further k-points): 89 s on 16 vCPUs (AMD EPYC).", "Together these used 37 vCPU-minutes.", "Of these, the runs added for a study of the band edges with spin–orbit coupling (methods run: r²SCAN+SOC) used 24 vCPU-minutes.", "A calculation may also rest on runs that weren't added for it."]}}